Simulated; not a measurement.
{"formula": "CsMgAsS3", "space_group": "P2_1/m", "property": "Bader charges", "method": {"name": "r²SCAN+rVV10, with Bader's analysis of the density", "program": "our DFT code", "known_error": "In our tests on over 100 crystals, our DFT code's and VASP's mean charges of an element differed by 0.01 e in the median, and by about 0.3 e at most, in perchlorates, where our DFT code's match a calculation with all the electrons."}, "notes": ["Sites are numbered by element in the order of the structure's list, and are given only where an element's atoms differ by 0.05 e or more.", "A Bader charge is not an oxidation state: in a salt it's usually smaller, and in an alloy it also counts how the atoms share the space.", "Our own script averages the atoms' charges, and gives any maximum of the density on a bond between two like atoms of a non-metal or metalloid to those atoms.", "The remaining notes are on the crystal's structure and ground state.", "The gap in r²SCAN+rVV10 is typically 20 to 30% too narrow, by our tests."], "structure": {"cell": {"a": 8.985, "b": 3.944, "c": 10.088, "beta": 112.29}, "sites": [["Cs", "2e", 0.2234, 0.25, 0.2507], ["As", "2e", 0.6643, 0.25, 0.1085], ["Mg", "2e", 0.1025, 0.25, 0.6174], ["S", "2e", 0.1442, 0.25, 0.8747], ["S", "2e", 0.5369, 0.25, 0.8703], ["S", "2e", 0.8079, 0.25, 0.4692]], "relaxed_in": "r²SCAN+rVV10", "starting_structure": "a guess, made by putting other elements into a known structure and scaling its cell"}, "values": {"mean_charges_e": {"Cs": 0.82, "Mg": 1.66, "As": 0.9, "S": -1.13}, "charges_of_unlike_sites_e": {"S1": -1.02, "S2": -0.76, "S3": -1.61}, "mean_basin_volumes_Å3": {"Cs": 36.9, "As": 17.2, "Mg": 6.1, "S": 33.1}}, "ground_state": {"method": "r²SCAN+rVV10", "program": "our DFT code", "energy_above_hull_meV_per_atom": 124, "magnetic_order": "none"}, "notes_on_the_results": {"notes": ["The basins leave out 4% of the cell, where the density is under 0.001 electrons per bohr³."]}, "run_times": {"this_property": ["Our DFT code, r²SCAN+rVV10 single point with Bader charges (12 atoms, 120 k-points): 8 s on 16 vCPUs (AMD EPYC)."]}}